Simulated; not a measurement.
{"formula": "Ca3La2Ir3O14", "space_group": "C2/m", "property": "altermagnetism and spin splitting", "method": {"name": "r²SCAN", "program": "dft", "known_error": "Its classing of a given order agreed with a second analysis for all 137 antiferromagnets in our tests, so it is as sure as the calculated order and structure."}, "notes": ["These values belong to the calculated collinear order, which may well not be the real one, and another order would have others.", "The values leave out spin–orbit coupling.", "The remaining notes are on the crystal's structure and ground state.", "Without a U, r²SCAN can turn an insulating oxide or halide with moments into a metal.", "The magnetic orders were compared without spin–orbit coupling, which is strong on Ir, and can change which is lowest.", "r²SCAN can give a metal moments that are too large, or that the real one lacks, and can choose the wrong order."], "structure": {"cell": {"a": 12.807, "b": 7.485, "c": 7.398, "beta": 124.96}, "sites": [["Ca", "2a", 0, 0, 0], ["Ca", "2b", 0, 0.5, 0], ["Ca", "2c", 0, 0, 0.5], ["La", "4e", 0.25, 0.25, 0], ["Ir", "2d", 0, 0.5, 0.5], ["Ir", "4f", 0.25, 0.25, 0.5], ["O", "4i", 0.1204, 0, 0.8661], ["O", "4i", 0.1939, 0, 0.4701], ["O", "4i", 0.4082, 0, 0.1854], ["O", "8j", 0.1126, 0.2959, 0.542], ["O", "8j", 0.1365, 0.2671, 0.1882]], "relaxed_in": "r²SCAN", "starting_structure": "a guess, made by putting other elements into another crystal's structure, and relaxing or resizing it with learned potentials"}, "values": {"is_altermagnet": false, "largest_spin_moment_within_a_sphere_μB": 0.94}, "ground_state": {"method": "r²SCAN", "program": "dft", "energy_above_hull_meV_per_atom": 0, "magnetic_order": "antiferromagnetic"}, "notes_on_the_results": {"notes": ["In the calculated order, spins are opposed in all of the Ir1–Ir2 pairs at 3.71 Å and in none of the Ir2–Ir2 pairs at 3.74 Å. An element's sites are numbered as they come in the structure. The real crystal's pattern can be another.", "It isn't an altermagnet, since a translation takes one spin's atoms to the other's, which makes the two spins' bands the same at every k-point. None of the orders that were searched is one.", "The remaining notes are on the crystal's structure and ground state.", "Spin–orbit coupling takes the ground state's density of states at the Fermi level from 0.07 to 0.17 per eV per atom."]}}